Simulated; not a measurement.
{"material": "Fm-3m TbTe(100) on F-43m GaAs(110)", "family": "metals on semiconductors and insulators", "design": {"substrate": "GaAs", "film": "TbTe", "fit": 1}, "method": "One abrupt interface between two stoichiometric slabs in vacuum, at 0 K, with the film strained to the substrate. Indices are on the axes of each space group's standard setting. Each crystal was relaxed beforehand in r²SCAN+rVV10 in VASP. The learned potential PET-MAD ranked its faces and endings, and with D3 chose the arrangement, and but for magnetic metals and some other magnets set the film's thinning and inner displacements and each slab's far face, which DFT holds as they are. r²SCAN+rVV10 in our DFT code (PAW, 480 eV, dipole correction) relaxed up to 6 Å on each side of the interface, and the same atoms of each slab alone, for up to three pairs of endings. The values are those of the pair with the highest work of separation less the cost of its two cuts, which is the potential's less what the bare slabs gain in DFT. Band edges are those of the unstrained bulk crystals in HSE06, plus any spin–orbit shift from r²SCAN in VASP, lined up by the atoms' potentials in each slab's middle, and followed to the interface along any field there.", "check_against_measurements": {"summary": "The barriers were compared with published measurements on 249 pairs, whatever face was measured and with a pair's two barriers related by its measured gap, and were 0.45 eV off for electrons and 0.53 for holes (root mean square), with the largest misses on wide gaps. Their differences between two substrates under one metal beat predicting none, though for electrons only narrowly without the gaps of over 5 eV, but those between two metals on one substrate didn't: they were 0.44 eV off against 0.38, though 70% of those measured at 0.2 eV or more had the right sign. The works were compared with those of 62 pairs, mostly from liquid drops on ceramics or glass and then raised by 28% (the median by which the solid metals' calculated surface energies exceed their liquids' measured surface tensions), and were 0.76 J/m² too high on average, most of all on nitrides, SiC and diamond, and their differences were worse than predicting none (1.04 against 0.54 J/m²). The dipole is unchecked. Where two metals' barriers were calculated to differ by 0.65 eV or more, the measured difference was typically a third of that, so a ranking of metals is the calculation's, and may not hold in real contacts. The 25 electron barriers that were calculated at 0.6 eV or less, with 1.5 eV or more for holes, were 0.5 eV too low on average. About a fifth of the library was added after this comparison: most of its magnets, ordered alloys and semimetals, every crystal of over 24 atoms, and those with Pr, Nd or a noble gas. Eleven electron barriers with those metals, seven of them Cr's, were then 0.77 eV off, or 0.43 without Cr on BN, which was 2.2 eV too low. Three more were stopped unfinished.", "properties": {"electron barrier": {"bar": "missed, with an error in a change of substrate of 0.63 eV, against a bar of 0.40 and 1.31 for predicting no change", "least_change_taken_as_resolved": "0.65 eV"}, "hole barrier": {"bar": "missed, with an error in a change of substrate of 0.80 eV, against a bar of 0.40 and 1.71 for predicting no change", "least_change_taken_as_resolved": "0.8 eV"}}, "failed": {"a barrier's change between two metals on one substrate": "an error of 0.44 eV, against a bar of 0.40 and 0.38 for predicting no change", "work of separation": "an error in a change of 1.04 J/m², against a bar of 0.45 and 0.54 for predicting no change"}}, "known_limit": "Against measurements of liquid metals on crystals with a gap, this method's works of separation did worse than predicting no change. They are those of ideal, clean faces, and can be many times the measured ones, above all on diamond, SiC and nitrides. Where our DFT code holds a lanthanide's 4f shell in the core, it uses pslibrary's PAW files with an added f projector. That projector was set by agreement with VASP, so a repeat in VASP isn't wholly independent. Our DFT code often warns that a k-mesh, which is shifted off Γ, lacks the crystal's symmetry. For 107 bulk crystals with that warning, the HSE06 gaps were within 0.1 eV of VASP's. Its effect on the slabs is untested.", "warnings": ["The 4f electrons of Tb are held in the core, as for a trivalent atom, by pslibrary's PAW files with an added f projector that was set by agreement with VASP.", "Nothing tests how far the two crystals would react in time, or whether this interface could be grown. Other faces, endings or oxygen contents can give very different values."], "caution": "Some of these results are doubtful; see the notes after them.", "substrate": {"formula": "GaAs", "space_group": "F-43m", "lattice_lengths_A": [5.65, 5.65, 5.65], "face": "(110)", "cells_in_the_ending": 1, "outer_planes_before_relaxing": "GaAs, GaAs at 2.0 Å", "on_the_relaxed_bare_face": "each element's outermost atom lies at a depth of 0.0 Å for As and 0.7 Å for Ga", "hse06_gap_eV": 1.31, "r2scan_rvv10_gap_without_spin_orbit_coupling_eV": 1.02, "spin_orbit_coupling_included": true, "bare_ionisation_energy_eV": 5.17, "bare_electron_affinity_eV": 3.86}, "film": {"formula": "TbTe", "space_group": "Fm-3m", "lattice_lengths_A": [6.145, 6.145, 6.145], "face": "(100)", "cells_in_the_ending": 1, "outer_planes_before_relaxing": "TbTe, TbTe at 3.1 Å", "on_the_relaxed_bare_face": "each element's outermost atom lies at a depth of 0.0 Å for Te and 0.7 Å for Tb", "note": "The lattice lengths are the unstrained crystal's, and the bare levels the strained film's.", "bare_work_function_eV": 3.33}, "fit": "6 cells of TbTe(100) on 5 of GaAs(110), with [01-3] along [1-11], in 112.9 Å² and 168 atoms; the film is strained by +2.8% and −3.1% in the plane and +0.3% along its normal", "values": {"electron_barrier_eV": 0.46, "hole_barrier_eV": 0.85, "work_of_separation_J_per_m2": 0.97, "shortest_distance_across_A": 2.76, "interface_dipole_eV": -0.98}, "standard_errors": {}, "definitions": {"electron_barrier_eV": "The substrate's conduction edge less the Fermi level.", "hole_barrier_eV": "The Fermi level less the substrate's valence edge.", "work_of_separation_J_per_m2": "The energy to part the interface into two relaxed slabs, with the film still strained.", "shortest_distance_across_A": "The shortest distance between an atom of the substrate and one of the film.", "interface_dipole_eV": "How far joining raises the film's levels against the substrate's, from where a common vacuum level puts them."}, "search": ["the learned potential PET-MAD, with D3's dispersion, relaxed 32 placings, and has a work of separation of 0.80 J/m² for this one", "GaAs ends, before relaxing and in one cell of its face, in GaAs, GaAs at 2.0 Å", "TbTe ends, before relaxing and in one cell of its face, in TbTe, TbTe at 3.1 Å", "the potential has no spin, and was given Y in place of Tb"], "other_endings": [], "bonding": "shortest distance across 2.76 Å (Tb–As, the film's atom first); contacts within 1.17 times their covalent radii and 0.7 Å of both atoms' shortest: Tb–As 7.1 per nm² at 2.76–3.16 Å, Tb–Ga 6.2 per nm² at 2.90–3.16 Å", "structure": {"cell_A": [[-7.99, 5.65, 0.0], [-3.995, -11.299, 0.0], [0.0, 0.0, 50.4]], "symbols": "Ga As Ga As Ga As Ga As Ga As Ga As Ga As Ga As Ga As Ga As Ga As Ga As Ga As Ga As Ga As Ga As Ga As Ga As Ga As Ga As Ga As Ga As Ga As Ga As Ga As Ga As Ga As Ga As Ga As Ga As Ga As Ga As Ga As Ga As Ga As Ga As Ga As Ga As Ga As Ga As Ga As Ga As Ga As Ga As Ga As Ga As Ga As Ga As Ga As Ga As Ga As Ga As Ga As Ga As Ga As Ga As Ga As Ga As Ga As Ga As Tb Te Tb Te Tb Te Tb Te Tb Te Tb Te Tb Te Tb Te Tb Te Tb Te Tb Te Tb Te Tb Te Tb Te Tb Te Tb Te Tb Te Tb Te Tb Te Tb Te Tb Te Tb Te Tb Te Tb Te", "substrate_atoms": 120, "positions_from_the_learned_potential_A": [[-6.0, -3.23, 8.28], [-8.0, -4.42, 7.61], [-7.99, -5.63, 9.76], [-6.0, -1.4, 9.86], [-5.99, -2.84, 11.86], [-7.99, -4.26, 11.83], [-7.99, -5.65, 13.84], [-5.99, -1.41, 13.84], [-5.99, -2.82, 15.84], [-7.99, -4.24, 15.84], [-7.99, -5.65, 17.83], [-5.99, -1.41, 17.83], [-5.99, -2.82, 19.83], [-7.99, -4.24, 19.83], [-7.99, -5.65, 21.83], [-5.99, -1.41, 21.83], [-5.99, -2.82, 23.83], [-7.99, -4.24, 23.83], [-7.99, -5.64, 25.84], [-5.98, -1.4, 25.81], [-5.93, -2.81, 27.78], [-7.96, -4.22, 27.93], [-7.95, -5.76, 29.95], [-5.98, -1.36, 29.88], [-6.0, 2.42, 8.28], [-8.0, 1.23, 7.61], [-7.99, 0.01, 9.76], [-9.99, -7.05, 9.86], [-5.99, 2.81, 11.86], [-7.99, 1.39, 11.83], [-7.99, 0.0, 13.84], [-9.99, -7.06, 13.84], [-5.99, 2.82, 15.84], [-7.99, 1.41, 15.84], [-7.99, 0.0, 17.83], [-5.99, 4.24, 17.83], [-5.99, 2.82, 19.83], [-7.99, 1.41, 19.83], [-7.99, -0.0, 21.83], [-5.99, 4.24, 21.83], [-5.99, 2.82, 23.83], [-7.99, 1.41, 23.83], [-7.99, -0.03, 25.78], [-9.97, -7.07, 25.84], [-5.92, 2.8, 27.83], [-7.99, 1.47, 27.7], [-8.06, -0.25, 29.31], [-6.0, 4.17, 29.82], [-2.0, -3.23, 8.28], [-4.0, -4.42, 7.61], [-4.0, -5.63, 9.76], [-2.0, -1.4, 9.86], [-2.0, -2.84, 11.86], [-4.0, -4.26, 11.83], [-3.99, -5.65, 13.84], [-2.0, -1.41, 13.84], [-2.0, -2.82, 15.84], [-3.99, -4.24, 15.84], [-3.99, -5.65, 17.83], [-2.0, -1.41, 17.83], [-2.0, -2.82, 19.83], [-3.99, -4.24, 19.83], [-3.99, -5.65, 21.83], [-2.0, -1.41, 21.83], [-2.0, -2.82, 23.83], [-3.99, -4.24, 23.83], [-4.01, -5.66, 25.8], [-2.0, -1.43, 25.83], [-2.06, -2.86, 27.81], [-4.02, -4.31, 27.8], [-4.19, -5.39, 30.02], [-1.95, -1.83, 29.97], [-6.0, -8.88, 8.28], [-4.0, 1.23, 7.61], [-4.0, 0.01, 9.76], [-6.0, -7.05, 9.86], [-5.99, -8.49, 11.86], [-4.0, 1.39, 11.83], [-3.99, 0.0, 13.84], [-5.99, -7.06, 13.84], [-5.99, -8.47, 15.84], [-3.99, 1.41, 15.84], [-3.99, 0.0, 17.83], [-5.99, -7.06, 17.83], [-5.99, -8.47, 19.83], [-3.99, 1.41, 19.83], [-3.99, 0.0, 21.83], [-5.99, -7.06, 21.83], [-5.99, -8.47, 23.83], [-3.99, 1.41, 23.83], [-3.97, 0.0, 25.82], [-6.01, -7.06, 25.84], [-6.02, -8.48, 27.84], [-3.95, 1.34, 27.86], [-3.57, 0.14, 30.01], [-5.89, -7.28, 30.01], [-9.99, -3.23, 8.28], [-4.0, -10.07, 7.61], [-4.0, -11.28, 9.76], [-9.99, -1.4, 9.86], [-9.99, -2.84, 11.86], [-4.0, -9.91, 11.83], [0.0, 0.0, 13.84], [-9.99, -1.41, 13.84], [-9.99, -2.82, 15.84], [-3.99, -9.89, 15.84], [0.0, 0.0, 17.83], [-9.99, -1.41, 17.83], [-9.99, -2.82, 19.83], [-3.99, -9.89, 19.83], [0.0, 0.0, 21.83], [-9.99, -1.41, 21.83], [-9.99, -2.82, 23.83], [-3.99, -9.89, 23.83], [-7.99, 5.63, 25.82], [-10.0, -1.44, 25.83], [-10.04, -2.82, 27.86], [-4.04, -9.92, 27.83], [-4.09, -11.23, 29.91], [-10.14, -1.37, 29.9], [-8.07, 0.95, 42.13], [-5.08, 0.01, 42.79], [-5.08, 0.01, 39.68], [-8.08, 0.95, 39.18], [-8.09, 0.96, 36.06], [-5.1, -0.0, 36.23], [-5.18, -0.06, 32.41], [-8.07, 1.07, 32.92], [-10.07, -4.7, 42.13], [-7.07, -5.64, 42.79], [-7.07, -5.64, 39.68], [-10.08, -4.7, 39.18], [-10.07, -4.68, 36.09], [-7.08, -5.66, 36.22], [-6.83, -5.89, 32.63], [-10.0, -4.59, 33.08], [-4.08, -6.58, 42.13], [-9.07, -1.87, 42.79], [-9.07, -1.88, 39.68], [-4.08, -6.58, 39.18], [-4.07, -6.6, 36.17], [-9.06, -1.86, 36.37], [-8.11, -2.98, 30.92], [-3.94, -6.66, 33.23], [-6.07, -2.81, 42.13], [-3.08, -3.76, 42.79], [-3.08, -3.76, 39.68], [-6.08, -2.81, 39.18], [-6.09, -2.83, 36.2], [-3.08, -3.77, 36.32], [-2.97, -3.69, 32.09], [-5.89, -2.97, 33.19], [-2.08, -0.93, 42.13], [-7.07, 3.78, 42.79], [-7.07, 3.77, 39.68], [-2.09, -0.93, 39.18], [-2.06, -0.95, 36.24], [-7.06, 3.78, 36.3], [-7.4, 4.06, 32.18], [-2.22, -0.79, 33.28], [-4.08, 2.84, 42.13], [-5.08, -9.41, 42.79], [-5.08, -9.41, 39.68], [-4.08, 2.83, 39.18], [-4.06, 2.8, 36.16], [-5.07, -9.42, 36.36], [-5.18, -9.32, 32.04], [-4.15, 2.76, 33.14]], "relaxed_positions_A": [[-6.0, -3.23, 8.28], [-8.0, -4.42, 7.61], [-7.99, -5.63, 9.76], [-6.0, -1.4, 9.86], [-5.99, -2.84, 11.86], [-7.99, -4.26, 11.83], [-7.99, -5.65, 13.84], [-5.99, -1.41, 13.84], [-5.99, -2.82, 15.84], [-7.99, -4.24, 15.84], [-7.99, -5.65, 17.83], [-5.99, -1.41, 17.83], [-5.99, -2.82, 19.83], [-7.99, -4.24, 19.83], [-7.99, -5.65, 21.83], [-5.99, -1.41, 21.83], [-5.99, -2.82, 23.83], [-7.99, -4.24, 23.83], [-7.99, -5.64, 25.84], [-5.99, -1.4, 25.81], [-5.94, -2.8, 27.81], [-7.98, -4.24, 27.94], [-7.95, -5.82, 29.96], [-5.95, -1.25, 29.83], [-6.0, 2.42, 8.28], [-8.0, 1.23, 7.61], [-7.99, 0.01, 9.76], [-9.99, -7.05, 9.86], [-5.99, 2.81, 11.86], [-7.99, 1.39, 11.83], [-7.99, 0.0, 13.84], [-9.99, -7.06, 13.84], [-5.99, 2.82, 15.84], [-7.99, 1.41, 15.84], [-7.99, 0.0, 17.83], [-5.99, 4.24, 17.83], [-5.99, 2.82, 19.83], [-7.99, 1.41, 19.83], [-7.99, 0.0, 21.83], [-5.99, 4.24, 21.83], [-5.99, 2.82, 23.83], [-7.99, 1.41, 23.83], [-8.0, -0.04, 25.78], [-9.97, -7.07, 25.84], [-5.94, 2.81, 27.84], [-8.01, 1.5, 27.67], [-8.07, -0.18, 29.32], [-6.05, 4.18, 29.82], [-2.0, -3.23, 8.28], [-4.0, -4.42, 7.61], [-4.0, -5.63, 9.76], [-2.0, -1.4, 9.86], [-2.0, -2.84, 11.86], [-4.0, -4.26, 11.83], [-3.99, -5.65, 13.84], [-2.0, -1.41, 13.84], [-2.0, -2.82, 15.84], [-3.99, -4.24, 15.84], [-3.99, -5.65, 17.83], [-2.0, -1.41, 17.83], [-2.0, -2.82, 19.83], [-3.99, -4.24, 19.83], [-3.99, -5.65, 21.83], [-2.0, -1.41, 21.83], [-2.0, -2.82, 23.83], [-3.99, -4.24, 23.83], [-4.02, -5.66, 25.8], [-2.0, -1.42, 25.83], [-2.09, -2.85, 27.81], [-4.04, -4.31, 27.8], [-4.19, -5.4, 30.04], [-2.0, -1.88, 29.99], [-6.0, -8.88, 8.28], [-4.0, 1.23, 7.61], [-4.0, 0.01, 9.76], [-6.0, -7.05, 9.86], [-5.99, -8.49, 11.86], [-4.0, 1.39, 11.83], [-3.99, 0.0, 13.84], [-5.99, -7.06, 13.84], [-5.99, -8.47, 15.84], [-3.99, 1.41, 15.84], [-3.99, 0.0, 17.83], [-5.99, -7.06, 17.83], [-5.99, -8.47, 19.83], [-3.99, 1.41, 19.83], [-3.99, 0.0, 21.83], [-5.99, -7.06, 21.83], [-5.99, -8.47, 23.83], [-3.99, 1.41, 23.83], [-3.98, 0.01, 25.83], [-6.0, -7.06, 25.84], [-5.99, -8.47, 27.85], [-3.94, 1.36, 27.86], [-3.55, 0.16, 30.0], [-5.88, -7.31, 30.03], [-9.99, -3.23, 8.28], [-4.0, -10.07, 7.61], [-4.0, -11.28, 9.76], [-9.99, -1.4, 9.86], [-9.99, -2.84, 11.86], [-4.0, -9.91, 11.83], [0.0, 0.0, 13.84], [-9.99, -1.41, 13.84], [-9.99, -2.82, 15.84], [-3.99, -9.89, 15.84], [0.0, 0.0, 17.83], [-9.99, -1.41, 17.83], [-9.99, -2.82, 19.83], [-3.99, -9.89, 19.83], [0.0, 0.0, 21.83], [-9.99, -1.41, 21.83], [-9.99, -2.82, 23.83], [-3.99, -9.89, 23.83], [-7.98, 5.65, 25.84], [-10.0, -1.44, 25.84], [-10.04, -2.81, 27.89], [-4.03, -9.93, 27.86], [-4.17, -11.24, 29.97], [-10.11, -1.35, 29.93], [-8.07, 0.96, 42.08], [-5.07, 0.01, 42.75], [-5.07, 0.01, 39.63], [-8.07, 0.96, 39.14], [-8.09, 0.96, 36.04], [-5.11, -0.0, 36.15], [-5.13, -0.07, 32.42], [-8.05, 1.04, 32.9], [-10.07, -4.69, 42.08], [-7.07, -5.64, 42.75], [-7.07, -5.64, 39.63], [-10.07, -4.69, 39.14], [-10.07, -4.68, 36.04], [-7.08, -5.66, 36.14], [-6.86, -5.85, 32.66], [-9.95, -4.54, 33.01], [-4.07, -6.58, 42.08], [-9.07, -1.87, 42.75], [-9.07, -1.87, 39.63], [-4.08, -6.58, 39.14], [-4.05, -6.6, 36.14], [-9.06, -1.87, 36.32], [-8.01, -2.99, 30.76], [-3.95, -6.66, 33.2], [-6.07, -2.81, 42.08], [-3.08, -3.75, 42.75], [-3.08, -3.76, 39.63], [-6.08, -2.81, 39.14], [-6.1, -2.83, 36.17], [-3.08, -3.76, 36.21], [-2.97, -3.72, 32.17], [-5.91, -2.95, 33.14], [-2.08, -0.93, 42.08], [-7.07, 3.78, 42.75], [-7.07, 3.78, 39.63], [-2.08, -0.93, 39.14], [-2.08, -0.94, 36.2], [-7.07, 3.79, 36.18], [-7.28, 4.04, 32.29], [-2.18, -0.81, 33.24], [-4.07, 2.84, 42.08], [-5.07, -9.4, 42.75], [-5.07, -9.41, 39.63], [-4.08, 2.84, 39.14], [-4.09, 2.81, 36.14], [-5.08, -9.41, 36.26], [-5.21, -9.32, 32.11], [-4.21, 2.79, 33.11]], "largest_force_eV_per_A": 0.019}, "notes_on_the_results": {"warnings": ["The joined cell has rearranged, moving an atom of Tb in TbTe by 2.8 Å, and another search could end elsewhere.", "The crystals have begun to react or mix, and the values include that. These atoms have lost at least half of their shortest bonds to their own crystal, and are bonded to the other: 1 Tb of TbTe (from Te to As)."]}, "run_times": ["structure search with the learned potential PET-MAD and D3 (168 atoms): 264 s on 16 vCPUs (AMD EPYC).", "r²SCAN+rVV10 potentials and edges of a bulk crystal in our DFT code (2 atoms): 9 s on 16 vCPUs (Intel Xeon).", "HSE06 band edges of a bulk crystal in our DFT code (2 atoms): 11 s on 16 vCPUs (Intel Xeon).", "r²SCAN+rVV10 relaxation of a slab in our DFT code, 3 runs (48 to 168 atoms): 50 to 761 s each on 16 vCPUs (AMD EPYC, Intel Xeon).", "r²SCAN+rVV10 single point of a slab in our DFT code (168 atoms): 278 s on 60 vCPUs (AMD EPYC).", "r²SCAN+rVV10 single point of a slab in our DFT code, 2 runs (48 to 120 atoms): 54 to 253 s each on 16 vCPUs (AMD EPYC)."]}